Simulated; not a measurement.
{"material": "C2/c SrGeO₃(11-1) on P3₁21 Se(10-10)", "family": "junctions of semiconductors and insulators", "design": {"substrate": "Se", "film": "SrGeO3", "fit": 1}, "method": "One abrupt interface between two stoichiometric slabs in vacuum, at 0 K, with the film strained to the substrate. Indices are on the axes of each space group's standard setting. Each crystal was relaxed beforehand in r²SCAN+rVV10 in VASP. The learned potential PET-MAD ranked its faces and endings, and with D3 chose the arrangement, and but for magnetic metals and some other magnets set the film's thinning and inner displacements and each slab's far face, which DFT holds as they are. r²SCAN+rVV10 in our DFT code (PAW, 480 eV, dipole correction) relaxed up to 6 Å on each side of the interface, and the same atoms of each slab alone, for up to three pairs of endings. The values are those of the pair with the highest work of separation less the cost of its two cuts, which is the potential's less what the bare slabs gain in DFT. Band edges are those of the unstrained bulk crystals in HSE06, plus any spin–orbit shift from r²SCAN in VASP, lined up by the atoms' potentials in each slab's middle, and followed to the interface along any field there.", "check_against_measurements": {"summary": "The valence offsets were compared with published measurements on 103 pairs, whatever face was measured, and the conduction offsets on 40, many of them derived from measured gaps. They were 0.91 and 0.93 eV off (root mean square). Half of the valence offsets were within 0.38 eV, but 19 missed by over 1 eV, and the worst by 3.9 eV. Sorted afterwards, those with a face that is said to be made neutral by a partly filled plane, or with a warning of a field, did no better than predicting no change, and those with a gap of over 6 eV were about 1.2 eV off. The work and the dipole are unchecked. About a fifth of the library was added after this comparison: most of its magnets, ordered alloys and semimetals, every crystal of over 24 atoms, and those with Pr, Nd or a noble gas.", "properties": {"valence offset": {"bar": "missed, with a mean error in a change of 0.92 eV, against a bar of 0.35 and 1.76 for predicting no change", "least_change_taken_as_resolved": "0.95 eV"}, "conduction offset": {"bar": "missed, with a mean error in a change of 0.70 eV, against a bar of 0.35 and 1.42 for predicting no change", "least_change_taken_as_resolved": "0.95 eV"}}}, "warnings": ["Only those faces of SrGeO₃ that have small cells were tried, so it may have one of lower energy.", "Nothing tests how far the two crystals would react in time, or whether this interface could be grown. Other faces, endings or oxygen contents can give very different values."], "caution": "Some of these results are doubtful; see the notes after them.", "substrate": {"formula": "Se", "space_group": "P3_121", "lattice_lengths_A": [4.312, 4.312, 5.031], "face": "(10-10)", "cells_in_the_ending": 1, "outer_planes_before_relaxing": "Se, Se at 0.9 Å, Se at 1.7 Å", "hse06_gap_eV": 1.57, "r2scan_rvv10_gap_without_spin_orbit_coupling_eV": 1.09, "spin_orbit_coupling_included": true, "bare_ionisation_energy_eV": 5.42, "bare_electron_affinity_eV": 3.85}, "film": {"formula": "SrGeO3", "space_group": "C2/c", "lattice_lengths_A": [12.496, 7.228, 11.258], "face": "(11-1)", "cells_in_the_ending": 1, "outer_planes_before_relaxing": "O, GeO₂ at 1.2 Å, Sr₂ at 1.7 Å, O₂ at 2.0 Å (the cut goes through a plane of Sr₂O₂, and leaves it partly filled, with O)", "on_the_relaxed_bare_face": "each element's outermost atom lies at a depth of 0.0 Å for O, 1.0 Å for Ge and 1.6 Å for Sr", "note": "The lattice lengths are the unstrained crystal's, and the bare levels the strained film's.", "hse06_gap_eV": 5.27, "r2scan_rvv10_gap_without_spin_orbit_coupling_eV": 4.02, "spin_orbit_coupling_included": true, "bare_ionisation_energy_eV": 8.03, "bare_electron_affinity_eV": 2.76}, "fit": "2 cells of SrGeO₃(11-1) on 7 of Se(10-10), with [112] along [1-21-6], in 151.9 Å² and 366 atoms; the film is strained by −2.2% and −4.9% in the plane and +3.1% along its normal", "values": {"valence_offset_eV": -2.5, "conduction_offset_eV": 1.2, "work_of_separation_J_per_m2": 0.26, "shortest_distance_across_A": 2.55, "interface_dipole_eV": 0.11, "alignment": "straddling (type I), with the lower conduction edge in Se and the higher valence edge in Se"}, "standard_errors": {}, "definitions": {"valence_offset_eV": "The film's valence edge less the substrate's.", "conduction_offset_eV": "The film's conduction edge less the substrate's.", "work_of_separation_J_per_m2": "The energy to part the interface into two relaxed slabs, with the film still strained.", "shortest_distance_across_A": "The shortest distance between an atom of the substrate and one of the film.", "interface_dipole_eV": "How far joining raises the film's levels against the substrate's, from where a common vacuum level puts them."}, "search": ["the learned potential PET-MAD, with D3's dispersion, relaxed 32 placings, and has a work of separation of 0.30 J/m² for this one", "Se ends, before relaxing and in one cell of its face, in Se, Se at 0.9 Å, Se at 1.7 Å", "SrGeO₃ ends, before relaxing and in one cell of its face, in O, GeO₂ at 1.2 Å, Sr₂ at 1.7 Å, O₂ at 2.0 Å (the cut goes through a plane of Sr₂O₂, and leaves it partly filled, with O)"], "other_endings": [], "bonding": "shortest distance across 2.55 Å (O–Se, the film's atom first); contacts within 1.17 times their covalent radii and 0.7 Å of both atoms' shortest: Sr–Se 2.6 per nm² at 3.40–3.58 Å", "structure": {"cell_A": [[4.312, 10.062, 0.0], [-12.936, 5.031, 0.0], [0.0, 0.0, 60.48]], "symbols": "Se Se Se Se Se Se Se Se Se Se Se Se Se Se Se Se Se Se Se Se Se Se Se Se Se Se Se Se Se Se Se Se Se Se Se Se Se Se Se Se Se Se Se Se Se Se Se Se Se Se Se Se Se Se Se Se Se Se Se Se Se Se Se Se Se Se Se Se Se Se Se Se Se Se Se Se Se Se Se Se Se Se Se Se Se Se Se Se Se Se Se Se Se Se Se Se Se Se Se Se Se Se Se Se Se Se Se Se Se Se Se Se Se Se Se Se Se Se Se Se Se Se Se Se Se Se O Ge O O Sr Sr O O O Ge Ge O O O Sr Sr O O O Ge Ge O O O Sr Sr O O O Ge Ge O O O Sr Sr O O O Ge Ge O O O Sr Sr O O O Ge Ge O O O Sr Sr O O O Ge Ge O O O Sr Sr O O O Ge Ge O O O Sr Sr O O O Ge Ge O O O Sr Sr O O O Ge Ge O O O Sr Sr O O O Ge Ge O O O Sr Sr O O O Ge Ge O O O Sr Sr O O Ge O O Ge O O Sr Sr O O O Ge Ge O O O Sr Sr O O O Ge Ge O O O Sr Sr O O O Ge Ge O O O Sr Sr O O O Ge Ge O O O Sr Sr O O O Ge Ge O O O Sr Sr O O O Ge Ge O O O Sr Sr O O O Ge Ge O O O Sr Sr O O O Ge Ge O O O Sr Sr O O O Ge Ge O O O Sr Sr O O O Ge Ge O O O Sr Sr O O O Ge Ge O O O Sr Sr O O Ge O", "substrate_atoms": 126, "positions_from_the_learned_potential_A": [[-6.02, 4.93, 6.65], [-7.44, 6.63, 7.43], [-6.0, 8.29, 8.34], [-8.17, 5.02, 10.53], [-5.29, 6.71, 11.37], [-8.13, 8.39, 12.22], [-5.98, 5.03, 14.26], [-7.45, 6.71, 15.11], [-5.98, 8.39, 15.96], [-8.13, 5.03, 17.99], [-5.29, 6.71, 18.84], [-8.13, 8.39, 19.69], [-5.98, 5.03, 21.73], [-7.46, 6.7, 22.57], [-6.07, 8.42, 23.44], [-8.22, 5.06, 25.46], [-5.32, 6.57, 26.45], [-8.05, 8.49, 26.81], [-6.02, 9.96, 6.65], [-7.44, 11.66, 7.43], [-6.0, 13.32, 8.34], [-8.17, 10.05, 10.53], [-5.29, 11.74, 11.37], [-8.13, 13.42, 12.22], [-5.98, 10.06, 14.26], [-7.45, 11.74, 15.11], [-5.98, 13.42, 15.96], [-8.13, 10.06, 17.99], [-5.29, 11.74, 18.84], [-8.13, 13.42, 19.69], [-5.98, 10.06, 21.73], [-7.46, 11.76, 22.45], [-6.06, 13.42, 23.41], [-8.44, 10.38, 25.42], [-5.47, 11.76, 26.48], [-8.04, 13.57, 27.45], [-1.71, 4.93, 6.65], [-3.13, 6.63, 7.43], [-1.69, 8.29, 8.34], [-3.86, 5.02, 10.53], [-0.98, 6.71, 11.37], [-3.82, 8.39, 12.22], [-1.66, 5.03, 14.26], [-3.14, 6.71, 15.11], [-1.66, 8.39, 15.96], [-3.82, 5.03, 17.99], [-0.98, 6.71, 18.84], [-3.82, 8.39, 19.69], [-1.66, 5.03, 21.73], [-3.08, 6.71, 22.67], [-1.66, 8.42, 23.46], [-3.8, 4.86, 25.92], [-1.07, 6.81, 26.56], [-4.1, 8.39, 27.34], [-1.71, 9.96, 6.65], [-3.13, 11.66, 7.43], [-6.0, 3.26, 8.34], [-3.86, 10.05, 10.53], [-0.98, 11.74, 11.37], [-8.13, 3.35, 12.22], [-1.66, 10.06, 14.26], [-3.14, 11.74, 15.11], [-5.98, 3.35, 15.96], [-3.82, 10.06, 17.99], [-0.98, 11.74, 18.84], [-8.13, 3.35, 19.69], [-1.66, 10.06, 21.73], [-3.1, 11.74, 22.6], [-5.96, 3.37, 23.42], [-4.04, 10.06, 25.65], [-1.2, 11.71, 26.63], [-8.31, 3.43, 27.21], [-10.33, 4.93, 6.65], [-11.75, 6.63, 7.43], [-10.32, 8.29, 8.34], [-12.48, 5.02, 10.53], [-9.61, 6.71, 11.37], [0.49, 3.35, 12.22], [-10.29, 5.03, 14.26], [-11.76, 6.71, 15.11], [-10.29, 8.39, 15.96], [-12.44, 5.03, 17.99], [-9.61, 6.71, 18.84], [0.49, 3.35, 19.69], [-10.29, 5.03, 21.73], [-11.74, 6.71, 22.6], [-10.32, 8.41, 23.44], [-12.64, 5.27, 25.85], [-9.65, 6.82, 26.2], [1.02, 3.65, 27.33], [-10.33, 9.96, 6.65], [1.18, 6.63, 7.43], [2.62, 8.29, 8.34], [0.46, 5.02, 10.53], [-9.61, 11.74, 11.37], [0.49, 8.39, 12.22], [-10.29, 10.06, 14.26], [1.17, 6.71, 15.11], [2.65, 8.39, 15.96], [0.49, 5.03, 17.99], [-9.61, 11.74, 18.84], [0.49, 8.39, 19.69], [-10.29, 10.06, 21.73], [1.19, 6.71, 22.58], [2.61, 8.4, 23.42], [0.53, 5.28, 25.71], [-9.62, 11.92, 26.86], [0.13, 8.5, 27.7], [2.6, 9.96, 6.65], [-3.13, 1.6, 7.43], [-1.69, 3.26, 8.34], [0.46, 10.05, 10.53], [-0.98, 1.68, 11.37], [-3.82, 3.35, 12.22], [2.65, 10.06, 14.26], [-3.14, 1.68, 15.11], [-1.66, 3.35, 15.96], [0.49, 10.06, 17.99], [-0.98, 1.68, 18.84], [-3.82, 3.35, 19.69], [2.65, 10.06, 21.73], [-3.1, 1.68, 22.63], [-1.65, 3.36, 23.42], [0.42, 10.11, 25.98], [-0.72, 2.05, 26.93], [-4.17, 3.28, 27.65], [-3.6, 4.19, 53.83], [-3.54, 2.81, 52.87], [-0.07, 11.39, 52.74], [-1.85, 2.19, 52.64], [1.76, 9.87, 52.08], [-3.81, 5.93, 52.2], [-2.97, 10.58, 51.91], [0.43, 3.54, 51.64], [-3.97, 3.57, 51.2], [-0.76, 2.39, 51.26], [-3.68, 9.55, 50.77], [-3.98, 7.88, 50.81], [1.1, 7.68, 50.6], [-0.73, 0.79, 50.64], [-1.21, 11.72, 50.4], [-0.08, 5.41, 50.07], [0.56, 10.2, 49.8], [-1.45, 3.19, 49.79], [-2.66, 5.58, 49.86], [-3.08, 3.92, 49.7], [0.5, 8.62, 49.17], [-2.79, 9.77, 49.21], [-0.68, 7.57, 48.55], [-3.83, 3.05, 48.44], [-3.01, 7.35, 48.2], [-1.93, 1.19, 48.17], [0.81, 4.95, 47.92], [1.65, 8.71, 47.8], [-2.17, 11.99, 47.68], [-3.13, 10.6, 47.65], [0.64, 3.69, 46.78], [-0.31, 2.28, 46.75], [-4.16, 5.58, 46.61], [-3.31, 9.36, 46.47], [-4.87, 3.07, 46.25], [0.5, 6.93, 46.23], [-3.01, 1.27, 45.92], [-1.87, 6.75, 45.8], [0.22, 4.48, 45.21], [-3.05, 5.67, 45.2], [0.52, 10.37, 44.75], [0.16, 8.71, 44.69], [-1.12, 11.1, 44.62], [-3.09, 4.08, 44.59], [-1.35, 2.54, 44.21], [-2.43, 8.83, 44.2], [-6.08, 3.51, 43.82], [-3.74, 6.56, 43.8], [1.46, 6.42, 43.72], [1.1, 4.77, 43.66], [-1.8, 11.98, 43.22], [1.39, 10.66, 43.2], [-2.98, 10.9, 42.62], [0.31, 3.8, 42.49], [1.12, 8.21, 42.18], [-4.29, 4.52, 42.17], [-1.55, 8.3, 41.94], [-5.01, 2.01, 41.8], [-2.39, 2.79, 41.66], [-3.34, 1.38, 41.63], [-1.73, 7.03, 40.79], [-2.68, 5.63, 40.76], [-0.06, 6.4, 40.63], [0.8, 10.18, 40.48], [-0.77, 3.9, 40.26], [-1.87, 10.27, 40.24], [-5.38, 4.62, 39.93], [2.23, 7.57, 39.81], [-2.14, 7.82, 39.22], [1.05, 6.5, 39.21], [-6.16, 3.65, 38.77], [-2.21, 12.05, 38.7], [-1.33, 1.86, 38.63], [1.01, 4.9, 38.6], [-3.72, 5.88, 38.22], [1.67, 9.65, 38.22], [-1.98, 4.34, 37.84], [0.37, 7.38, 37.81], [-0.91, 9.77, 37.73], [-1.27, 8.11, 37.67], [-2.02, 2.74, 37.23], [-5.29, 3.94, 37.21], [-3.2, 1.67, 36.63], [-2.06, 7.14, 36.51], [-1.25, 11.55, 36.2], [-0.19, 5.35, 36.18], [2.55, 9.12, 35.95], [-0.91, 2.84, 35.81], [-4.76, 6.13, 35.68], [-5.71, 4.72, 35.64], [2.38, 7.88, 34.79], [1.42, 6.48, 34.74], [-2.41, 9.76, 34.61], [-5.89, 3.47, 34.49], [-3.13, 7.24, 34.26], [-2.06, 1.06, 34.24], [-1.22, 5.36, 33.95], [-0.08, 10.92, 33.87], [2.01, 8.69, 33.22], [-1.26, 9.86, 33.23], [-2.01, 4.48, 32.73], [-2.44, 2.83, 32.57], [-3.62, 5.25, 32.64], [-1.3, 8.28, 32.59], [0.44, 6.72, 32.09], [-5.01, 3.03, 32.34], [-4.29, 7.69, 31.82], [-1.85, 10.8, 31.82], [-1.1, 0.53, 31.67], [2.88, 8.92, 31.66], [-4.32, 6.09, 31.21], [-1.12, 4.8, 31.22], [-5.53, 4.96, 30.84], [2.13, 7.93, 30.52], [-1.32, 2.4, 30.23], [-2.46, 8.68, 30.28], [-3.24, 6.28, 29.81], [-0.63, 7.0, 29.73], [-1.59, 5.58, 29.61], [-1.7, 4.2, 28.63], [-10.07, 6.71, 53.83], [-10.01, 5.33, 52.87], [-6.54, 13.91, 52.74], [-8.32, 4.7, 52.64], [-4.71, 12.38, 52.08], [-10.28, 8.44, 52.2], [-9.44, 13.1, 51.91], [-6.04, 6.06, 51.64], [-10.44, 6.09, 51.2], [-7.23, 4.9, 51.26], [2.79, 7.03, 50.77], [-10.45, 10.39, 50.81], [-5.37, 10.2, 50.6], [-7.2, 3.3, 50.64], [-7.67, 14.24, 50.4], [-6.54, 7.92, 50.07], [-5.91, 12.72, 49.8], [-7.92, 5.7, 49.79], [-9.13, 8.1, 49.86], [-9.55, 6.44, 49.7], [-5.96, 11.13, 49.17], [-9.26, 12.28, 49.21], [-7.15, 10.09, 48.55], [-10.3, 5.57, 48.44], [-9.48, 9.86, 48.2], [-8.4, 3.71, 48.17], [-5.65, 7.47, 47.92], [-4.81, 11.23, 47.8], [-8.64, 14.5, 47.68], [3.33, 8.08, 47.65], [-5.83, 6.21, 46.78], [-6.78, 4.8, 46.75], [-10.63, 8.09, 46.61], [-9.77, 11.87, 46.47], [-11.34, 5.58, 46.25], [-5.97, 9.44, 46.23], [-9.48, 3.79, 45.92], [-8.34, 9.26, 45.8], [-6.24, 6.99, 45.21], [-9.52, 8.19, 45.2], [-5.95, 12.89, 44.75], [-6.31, 11.23, 44.69], [-7.58, 13.61, 44.62], [-9.56, 6.59, 44.59], [-7.82, 5.05, 44.21], [-8.9, 11.34, 44.2], [0.39, 1.0, 43.82], [-10.2, 9.07, 43.8], [-5.01, 8.94, 43.72], [-5.37, 7.28, 43.66], [-8.27, 14.5, 43.22], [-5.08, 13.18, 43.2], [3.48, 8.39, 42.62], [-6.16, 6.32, 42.49], [-5.35, 10.73, 42.18], [-10.76, 7.04, 42.17], [-8.02, 10.81, 41.94], [-11.48, 4.53, 41.8], [-8.86, 5.31, 41.66], [-9.81, 3.9, 41.63], [-8.2, 9.55, 40.79], [-9.15, 8.14, 40.76], [-6.53, 8.92, 40.63], [-5.67, 12.7, 40.48], [-7.24, 6.41, 40.26], [-8.34, 12.79, 40.24], [-11.84, 7.13, 39.93], [-4.24, 10.09, 39.81], [-8.61, 10.33, 39.22], [-5.42, 9.02, 39.21], [0.31, 1.13, 38.77], [-8.68, 14.57, 38.7], [-7.8, 4.38, 38.63], [-5.46, 7.42, 38.6], [-10.19, 8.4, 38.22], [-4.8, 12.17, 38.22], [-8.44, 6.85, 37.84], [-6.1, 9.9, 37.81], [-7.38, 12.28, 37.73], [-7.74, 10.62, 37.67], [-8.48, 5.26, 37.23], [-11.76, 6.46, 37.21], [-9.66, 4.18, 36.63], [-8.53, 9.66, 36.51], [-7.72, 14.07, 36.2], [-6.66, 7.86, 36.18], [-3.92, 11.64, 35.95], [-7.38, 5.35, 35.81], [-11.22, 8.65, 35.68], [0.76, 2.21, 35.64], [-4.08, 10.4, 34.78], [-5.06, 9.02, 34.73], [-8.88, 12.29, 34.62], [-12.35, 5.99, 34.49], [-9.59, 9.74, 34.27], [-8.54, 3.59, 34.23], [-7.74, 7.86, 34.01], [-6.56, 13.43, 33.83], [-4.42, 11.24, 33.21], [-7.75, 12.37, 33.23], [-8.48, 7.0, 32.75], [-8.91, 5.34, 32.54], [-10.1, 7.74, 32.62], [-7.81, 10.78, 32.63], [-6.0, 9.31, 32.09], [-11.49, 5.51, 32.34], [2.15, 5.12, 31.72], [-8.36, 13.29, 31.8], [-7.53, 3.06, 31.63], [-3.54, 11.46, 31.65], [-10.78, 8.53, 31.15], [-7.54, 7.35, 31.28], [0.93, 2.39, 30.77], [-4.25, 10.43, 30.52], [-7.73, 4.95, 30.18], [-9.03, 11.17, 30.25], [-9.66, 8.63, 29.78], [-7.13, 9.67, 29.83], [-7.92, 8.16, 29.68], [-7.67, 6.82, 28.64]], "relaxed_positions_A": [[-6.02, 4.93, 6.65], [-7.44, 6.63, 7.43], [-6.0, 8.29, 8.34], [-8.17, 5.02, 10.53], [-5.29, 6.71, 11.37], [-8.13, 8.39, 12.22], [-5.98, 5.03, 14.26], [-7.45, 6.71, 15.11], [-5.98, 8.39, 15.96], [-8.13, 5.03, 17.99], [-5.29, 6.71, 18.84], [-8.13, 8.39, 19.69], [-5.98, 5.03, 21.73], [-7.49, 6.7, 22.58], [-6.07, 8.41, 23.45], [-8.22, 5.04, 25.44], [-5.33, 6.58, 26.38], [-8.06, 8.51, 26.79], [-6.02, 9.96, 6.65], [-7.44, 11.66, 7.43], [-6.0, 13.32, 8.34], [-8.17, 10.05, 10.53], [-5.29, 11.74, 11.37], [-8.13, 13.42, 12.22], [-5.98, 10.06, 14.26], [-7.45, 11.74, 15.11], [-5.98, 13.42, 15.96], [-8.13, 10.06, 17.99], [-5.29, 11.74, 18.84], [-8.13, 13.42, 19.69], [-5.98, 10.06, 21.73], [-7.48, 11.75, 22.46], [-6.07, 13.42, 23.42], [-8.41, 10.41, 25.4], [-5.44, 11.76, 26.42], [-8.05, 13.61, 27.42], [-1.71, 4.93, 6.65], [-3.13, 6.63, 7.43], [-1.69, 8.29, 8.34], [-3.86, 5.02, 10.53], [-0.98, 6.71, 11.37], [-3.82, 8.39, 12.22], [-1.66, 5.03, 14.26], [-3.14, 6.71, 15.11], [-1.66, 8.39, 15.96], [-3.82, 5.03, 17.99], [-0.98, 6.71, 18.84], [-3.82, 8.39, 19.69], [-1.66, 5.03, 21.73], [-3.1, 6.71, 22.67], [-1.64, 8.42, 23.46], [-3.82, 4.86, 25.84], [-1.06, 6.78, 26.52], [-4.11, 8.4, 27.31], [-1.71, 9.96, 6.65], [-3.13, 11.66, 7.43], [-6.0, 3.26, 8.34], [-3.86, 10.05, 10.53], [-0.98, 11.74, 11.37], [-8.13, 3.35, 12.22], [-1.66, 10.06, 14.26], [-3.14, 11.74, 15.11], [-5.98, 3.35, 15.96], [-3.82, 10.06, 17.99], [-0.98, 11.74, 18.84], [-8.13, 3.35, 19.69], [-1.66, 10.06, 21.73], [-3.13, 11.74, 22.61], [-5.97, 3.36, 23.43], [-4.0, 10.06, 25.61], [-1.18, 11.72, 26.58], [-8.28, 3.42, 27.2], [-10.33, 4.93, 6.65], [-11.75, 6.63, 7.43], [-10.32, 8.29, 8.34], [-12.48, 5.02, 10.53], [-9.61, 6.71, 11.37], [0.49, 3.35, 12.22], [-10.29, 5.03, 14.26], [-11.76, 6.71, 15.11], [-10.29, 8.39, 15.96], [-12.44, 5.03, 17.99], [-9.61, 6.71, 18.84], [0.49, 3.35, 19.69], [-10.29, 5.03, 21.73], [-11.75, 6.71, 22.59], [-10.31, 8.42, 23.45], [-12.6, 5.26, 25.79], [-9.65, 6.8, 26.17], [1.03, 3.64, 27.29], [-10.33, 9.96, 6.65], [1.18, 6.63, 7.43], [2.62, 8.29, 8.34], [0.46, 5.02, 10.53], [-9.61, 11.74, 11.37], [0.49, 8.39, 12.22], [-10.29, 10.06, 14.26], [1.17, 6.71, 15.11], [2.65, 8.39, 15.96], [0.49, 5.03, 17.99], [-9.61, 11.74, 18.84], [0.49, 8.39, 19.69], [-10.29, 10.06, 21.73], [1.17, 6.72, 22.56], [2.61, 8.4, 23.43], [0.56, 5.26, 25.66], [-9.65, 11.95, 26.8], [0.16, 8.48, 27.63], [2.6, 9.96, 6.65], [-3.13, 1.6, 7.43], [-1.69, 3.26, 8.34], [0.46, 10.05, 10.53], [-0.98, 1.68, 11.37], [-3.82, 3.35, 12.22], [2.65, 10.06, 14.26], [-3.14, 1.68, 15.11], [-1.66, 3.35, 15.96], [0.49, 10.06, 17.99], [-0.98, 1.68, 18.84], [-3.82, 3.35, 19.69], [2.65, 10.06, 21.73], [-3.12, 1.68, 22.62], [-1.64, 3.36, 23.42], [0.45, 10.11, 25.92], [-0.73, 2.04, 26.88], [-4.15, 3.3, 27.61], [-3.6, 4.19, 53.82], [-3.54, 2.81, 52.85], [-0.07, 11.39, 52.72], [-1.85, 2.19, 52.62], [1.76, 9.87, 52.06], [-3.81, 5.93, 52.19], [-2.97, 10.58, 51.89], [0.43, 3.54, 51.62], [-3.97, 3.57, 51.19], [-0.76, 2.39, 51.25], [-3.68, 9.55, 50.76], [-3.98, 7.88, 50.79], [1.1, 7.68, 50.58], [-0.73, 0.79, 50.62], [-1.21, 11.72, 50.39], [-0.08, 5.41, 50.06], [0.55, 10.2, 49.79], [-1.45, 3.19, 49.78], [-2.66, 5.58, 49.85], [-3.08, 3.92, 49.68], [0.5, 8.62, 49.16], [-2.8, 9.77, 49.19], [-0.68, 7.57, 48.53], [-3.83, 3.05, 48.43], [-3.02, 7.35, 48.19], [-1.93, 1.19, 48.15], [0.81, 4.95, 47.91], [1.65, 8.71, 47.79], [-2.17, 11.99, 47.67], [-3.13, 10.6, 47.63], [0.64, 3.69, 46.77], [-0.32, 2.28, 46.73], [-4.16, 5.58, 46.6], [-3.31, 9.36, 46.46], [-4.87, 3.07, 46.23], [0.5, 6.93, 46.21], [-3.01, 1.27, 45.91], [-1.87, 6.75, 45.78], [0.22, 4.48, 45.2], [-3.05, 5.67, 45.18], [0.52, 10.37, 44.74], [0.15, 8.71, 44.68], [-1.12, 11.1, 44.6], [-3.09, 4.08, 44.57], [-1.35, 2.54, 44.19], [-2.43, 8.83, 44.19], [-6.08, 3.51, 43.81], [-3.74, 6.56, 43.78], [1.46, 6.42, 43.7], [1.1, 4.77, 43.64], [-1.81, 11.98, 43.2], [1.39, 10.66, 43.18], [-2.99, 10.9, 42.6], [0.31, 3.8, 42.48], [1.11, 8.21, 42.17], [-4.29, 4.52, 42.15], [-1.55, 8.3, 41.92], [-5.01, 2.01, 41.78], [-2.39, 2.79, 41.65], [-3.34, 1.38, 41.61], [-1.73, 7.03, 40.78], [-2.68, 5.63, 40.75], [-0.06, 6.4, 40.61], [0.79, 10.18, 40.47], [-0.77, 3.9, 40.25], [-1.87, 10.27, 40.22], [-5.38, 4.62, 39.92], [2.23, 7.57, 39.8], [-2.14, 7.82, 39.21], [1.05, 6.5, 39.2], [-6.16, 3.65, 38.75], [-2.21, 12.05, 38.69], [-1.33, 1.86, 38.61], [1.01, 4.9, 38.59], [-3.72, 5.88, 38.2], [1.67, 9.65, 38.2], [-1.98, 4.34, 37.82], [0.36, 7.38, 37.8], [-0.91, 9.77, 37.72], [-1.27, 8.11, 37.66], [-2.02, 2.74, 37.21], [-5.29, 3.94, 37.2], [-3.2, 1.67, 36.61], [-2.06, 7.14, 36.49], [-1.25, 11.55, 36.18], [-0.19, 5.35, 36.16], [2.55, 9.12, 35.94], [-0.91, 2.84, 35.79], [-4.76, 6.13, 35.66], [-5.71, 4.72, 35.63], [2.38, 7.87, 34.78], [1.42, 6.47, 34.74], [-2.41, 9.76, 34.6], [-5.89, 3.46, 34.49], [-3.13, 7.24, 34.24], [-2.05, 1.05, 34.21], [-1.22, 5.36, 33.95], [-0.08, 10.91, 33.87], [2.01, 8.68, 33.21], [-1.25, 9.86, 33.23], [-2.01, 4.48, 32.73], [-2.45, 2.82, 32.57], [-3.62, 5.25, 32.64], [-1.3, 8.27, 32.59], [0.44, 6.71, 32.09], [-5.0, 3.02, 32.33], [-4.28, 7.7, 31.82], [-1.84, 10.8, 31.81], [-1.09, 0.52, 31.68], [2.88, 8.92, 31.65], [-4.32, 6.09, 31.2], [-1.12, 4.79, 31.22], [-5.54, 4.96, 30.86], [2.12, 7.93, 30.51], [-1.32, 2.39, 30.22], [-2.47, 8.67, 30.28], [-3.24, 6.26, 29.81], [-0.64, 7.0, 29.75], [-1.58, 5.58, 29.6], [-1.69, 4.2, 28.62], [-10.07, 6.71, 53.82], [-10.01, 5.33, 52.85], [-6.54, 13.91, 52.72], [-8.32, 4.7, 52.62], [-4.71, 12.38, 52.06], [-10.28, 8.44, 52.19], [-9.44, 13.1, 51.89], [-6.04, 6.06, 51.62], [-10.44, 6.09, 51.19], [-7.23, 4.9, 51.25], [2.79, 7.03, 50.76], [-10.45, 10.39, 50.79], [-5.37, 10.2, 50.58], [-7.2, 3.3, 50.62], [-7.68, 14.24, 50.39], [-6.55, 7.92, 50.06], [-5.91, 12.72, 49.79], [-7.92, 5.7, 49.78], [-9.13, 8.1, 49.85], [-9.55, 6.44, 49.68], [-5.96, 11.13, 49.16], [-9.26, 12.28, 49.19], [-7.15, 10.09, 48.53], [-10.3, 5.57, 48.43], [-9.48, 9.86, 48.19], [-8.4, 3.71, 48.15], [-5.66, 7.47, 47.91], [-4.81, 11.23, 47.79], [-8.64, 14.5, 47.67], [3.33, 8.08, 47.63], [-5.83, 6.21, 46.77], [-6.78, 4.8, 46.73], [-10.63, 8.09, 46.6], [-9.77, 11.87, 46.46], [-11.34, 5.58, 46.23], [-5.97, 9.44, 46.21], [-9.48, 3.79, 45.91], [-8.34, 9.26, 45.78], [-6.24, 6.99, 45.2], [-9.52, 8.19, 45.18], [-5.95, 12.89, 44.74], [-6.31, 11.23, 44.68], [-7.58, 13.61, 44.6], [-9.56, 6.59, 44.57], [-7.82, 5.05, 44.19], [-8.9, 11.34, 44.19], [0.39, 1.0, 43.81], [-10.2, 9.07, 43.78], [-5.01, 8.94, 43.7], [-5.37, 7.28, 43.64], [-8.27, 14.5, 43.2], [-5.08, 13.18, 43.18], [3.48, 8.39, 42.6], [-6.16, 6.32, 42.48], [-5.35, 10.73, 42.17], [-10.76, 7.04, 42.15], [-8.02, 10.81, 41.92], [-11.48, 4.53, 41.78], [-8.86, 5.31, 41.65], [-9.81, 3.9, 41.61], [-8.2, 9.55, 40.78], [-9.15, 8.14, 40.75], [-6.53, 8.92, 40.61], [-5.67, 12.7, 40.47], [-7.24, 6.41, 40.25], [-8.34, 12.79, 40.22], [-11.84, 7.13, 39.92], [-4.24, 10.09, 39.8], [-8.61, 10.33, 39.21], [-5.42, 9.02, 39.2], [0.31, 1.13, 38.75], [-8.68, 14.57, 38.69], [-7.8, 4.38, 38.61], [-5.46, 7.42, 38.59], [-10.19, 8.4, 38.2], [-4.8, 12.17, 38.2], [-8.45, 6.85, 37.82], [-6.1, 9.9, 37.8], [-7.38, 12.28, 37.72], [-7.74, 10.62, 37.66], [-8.48, 5.26, 37.21], [-11.76, 6.46, 37.2], [-9.66, 4.18, 36.61], [-8.53, 9.66, 36.49], [-7.72, 14.07, 36.18], [-6.66, 7.86, 36.16], [-3.92, 11.64, 35.94], [-7.38, 5.35, 35.79], [-11.22, 8.65, 35.66], [0.76, 2.21, 35.63], [-4.08, 10.4, 34.76], [-5.06, 9.01, 34.73], [-8.88, 12.29, 34.61], [-12.35, 5.98, 34.49], [-9.6, 9.74, 34.25], [-8.53, 3.58, 34.2], [-7.76, 7.87, 34.01], [-6.56, 13.43, 33.83], [-4.42, 11.22, 33.2], [-7.75, 12.36, 33.22], [-8.48, 7.0, 32.75], [-8.91, 5.34, 32.55], [-10.11, 7.74, 32.63], [-7.81, 10.77, 32.62], [-6.0, 9.31, 32.08], [-11.49, 5.5, 32.32], [2.16, 5.12, 31.71], [-8.37, 13.28, 31.8], [-7.53, 3.06, 31.65], [-3.54, 11.45, 31.63], [-10.78, 8.53, 31.15], [-7.54, 7.35, 31.29], [0.92, 2.38, 30.77], [-4.25, 10.43, 30.5], [-7.74, 4.96, 30.2], [-9.03, 11.16, 30.23], [-9.65, 8.61, 29.78], [-7.13, 9.66, 29.83], [-7.91, 8.15, 29.67], [-7.65, 6.81, 28.65]], "largest_force_eV_per_A": 0.06}, "notes_on_the_results": {"warnings": ["In the slab of SrGeO₃, the elements' potentials have shifted from the bulk's by amounts that differ by 0.36 eV, and their mean places its edges.", "SrGeO₃'s bare levels, and so the dipole, are those of its partly filled plane, and may be far from a real surface's. So may the line-up, where the crystals hardly bond."]}, "run_times": ["structure search with the learned potential PET-MAD and D3 (366 atoms): 1,111 s on 16 vCPUs (AMD EPYC).", "r²SCAN+rVV10 potentials and edges of a bulk crystal in our DFT code, 2 runs (3 to 30 atoms): 14 to 19 s each on 16 vCPUs (AMD EPYC, Intel Xeon).", "HSE06 band edges of a bulk crystal in our DFT code (3 atoms): 12 s on 16 vCPUs (AMD EPYC).", "HSE06 band edges of a bulk crystal in our DFT code (30 atoms): 25 s on 60 vCPUs (Intel Xeon).", "r²SCAN+rVV10 relaxation of a slab in our DFT code (366 atoms): 1,049 s on 60 vCPUs (Intel Xeon).", "r²SCAN+rVV10 single point of a slab in our DFT code (366 atoms): 447 s on 60 vCPUs (Intel Xeon).", "r²SCAN+rVV10 relaxation of a slab in our DFT code, 2 runs (126 to 240 atoms): 72 to 666 s each on 16 vCPUs (AMD EPYC, Intel Xeon).", "r²SCAN+rVV10 single point of a slab in our DFT code, 2 runs (126 to 240 atoms): 177 to 270 s each on 16 vCPUs (Intel Xeon)."]}